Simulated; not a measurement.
{"series": "Ordered monolayers: R = undecyl; bare NiAl(110); 3.46 molecules per nm²", "what_changes": "the head", "about": "These values are gathered from the members' own records, and the series may have further members that aren't given here. A pair of members is compared in the methods that have both. The methods disagree on it if two put it in opposite orders, each by more than any stated margin, and it's otherwise too close to tell if one is within that margin. Signs are counted likewise. A percentage is null where the mean size is within the margin. Agreement between methods doesn't show that they're right.", "quantities": [{"quantity": "the energy of the equation, per molecule, in eV", "methods_and_checks": ["Plane-wave PAW DFT in VASP 6.6.1, at 0 K with no vibrations. rev-vdW-DF2 relaxed the structures, and r²SCAN+rVV10, optB88-vdW and BEEF-vdW are single points on those. These calculations missed our marks against measured monolayers, as their changes of work function are off by 69 to 87%, mostly too negative, and their energies are unchecked. A second, harder search of 55 random layers found a packing over 0.1 eV lower for 3 of them, by up to 0.3 eV (16%). It moved their changes of work function, which depend strongly on the packing, by about 0.14 eV (12%) on average, and by up to 1.6 eV."], "members": [{"member": "R–COOH → RCOO* + ½ H₂", "rev-vdW-DF2": -2.29, "r²SCAN+rVV10": -2.29, "optB88-vdW": -2.78, "BEEF-vdW": -2.02}, {"member": "R–PO(OH)₂ → RPO₃H* + ½ H₂", "rev-vdW-DF2": -3.08, "r²SCAN+rVV10": -3.11, "optB88-vdW": -3.59, "BEEF-vdW": -2.77}, {"member": "R–SH → RS* + ½ H₂", "rev-vdW-DF2": -2.07, "r²SCAN+rVV10": -2.12, "optB88-vdW": -2.4, "BEEF-vdW": -1.63}], "agreement": {"margin": 0.1, "all methods": {"on_each_member's_sign": {"agree": 3, "disagree": 0}, "on_each_pair's_order": {"agree": 3, "disagree": 0}}, "r²SCAN+rVV10 against rev-vdW-DF2": {"on_each_member's_sign": {"agree": 3, "disagree": 0}, "on_each_pair's_order": {"agree": 3, "disagree": 0}, "mean_difference": -0.0267, "mean_absolute_difference_as_percent_of_the_mean_size": 1.1, "mean_absolute_difference_in_changes_between_members_as_percent_of_their_mean_size": 5.0}, "optB88-vdW against rev-vdW-DF2": {"on_each_member's_sign": {"agree": 3, "disagree": 0}, "on_each_pair's_order": {"agree": 3, "disagree": 0}, "mean_difference": -0.443, "mean_absolute_difference_as_percent_of_the_mean_size": 17.9, "mean_absolute_difference_in_changes_between_members_as_percent_of_their_mean_size": 17.8}, "BEEF-vdW against rev-vdW-DF2": {"on_each_member's_sign": {"agree": 3, "disagree": 0}, "on_each_pair's_order": {"agree": 3, "disagree": 0}, "mean_difference": 0.34, "mean_absolute_difference_as_percent_of_the_mean_size": 13.7, "mean_absolute_difference_in_changes_between_members_as_percent_of_their_mean_size": 16.8}}}, {"quantity": "the change of work function, in eV", "methods_and_checks": ["Plane-wave PAW DFT in VASP 6.6.1, at 0 K with no vibrations. rev-vdW-DF2 relaxed the structures, and r²SCAN+rVV10, optB88-vdW and BEEF-vdW are single points on those. These calculations missed our marks against measured monolayers, as their changes of work function are off by 69 to 87%, mostly too negative, and their energies are unchecked. A second, harder search of 55 random layers found a packing over 0.1 eV lower for 3 of them, by up to 0.3 eV (16%). It moved their changes of work function, which depend strongly on the packing, by about 0.14 eV (12%) on average, and by up to 1.6 eV."], "members": [{"member": "R–COOH → RCOO* + ½ H₂", "rev-vdW-DF2": -1.57, "r²SCAN+rVV10": -1.73, "optB88-vdW": -1.57, "BEEF-vdW": -1.5}, {"member": "R–PO(OH)₂ → RPO₃H* + ½ H₂", "rev-vdW-DF2": -1.67, "r²SCAN+rVV10": -1.78, "optB88-vdW": -1.68, "BEEF-vdW": -1.62}, {"member": "R–SH → RS* + ½ H₂", "rev-vdW-DF2": -1.06, "r²SCAN+rVV10": -1.16, "optB88-vdW": -1.03, "BEEF-vdW": -0.98}], "agreement": {"margin": 0.3, "all methods": {"on_each_member's_sign": {"agree": 3, "disagree": 0}, "on_each_pair's_order": {"agree": 2, "disagree": 0, "too_close_to_tell": 1}}, "r²SCAN+rVV10 against rev-vdW-DF2": {"on_each_member's_sign": {"agree": 3, "disagree": 0}, "on_each_pair's_order": {"agree": 2, "disagree": 0, "too_close_to_tell": 1}, "mean_difference": -0.123, "mean_absolute_difference_as_percent_of_the_mean_size": 8.6, "mean_absolute_difference_in_changes_between_members_as_percent_of_their_mean_size": 9.8}, "optB88-vdW against rev-vdW-DF2": {"on_each_member's_sign": {"agree": 3, "disagree": 0}, "on_each_pair's_order": {"agree": 2, "disagree": 0, "too_close_to_tell": 1}, "mean_difference": 0.00667, "mean_absolute_difference_as_percent_of_the_mean_size": 0.9, "mean_absolute_difference_in_changes_between_members_as_percent_of_their_mean_size": 6.6}, "BEEF-vdW against rev-vdW-DF2": {"on_each_member's_sign": {"agree": 3, "disagree": 0}, "on_each_pair's_order": {"agree": 2, "disagree": 0, "too_close_to_tell": 1}, "mean_difference": 0.0667, "mean_absolute_difference_as_percent_of_the_mean_size": 4.7, "mean_absolute_difference_in_changes_between_members_as_percent_of_their_mean_size": 4.9}}}]}